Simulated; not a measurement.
{"material": "amorphous Ge₃₅S₆₅", "family": "chalcogenide glasses", "design": {"Ge": 35, "As": 0, "Sb": 0, "Si": 0, "Ga": 0, "chalcogens": {"S": 100}}, "nominal_atomic_percent": {"Ge": 35, "S": 65.0}, "method": "One small cell of this glass, which a learned potential quenched from the melt. r²SCAN-D3 in the DFT code relaxed the atoms without spin, in a cell whose volume the potential had set, and HSE06 was run on the result. A gap lies between a cell's highest filled and lowest empty levels at Γ. The gap without tail states leaves about four orbitals per hundred atoms out of each band. The formation energy is from the elements' crystals, with no correction. The quench is many orders of magnitude faster than any real melt's, and the glass has no hydrogen or pores, so a deposited film may be denser or lighter. This composition may crystallise or unmix when it is really melted. In tests r²SCAN-D3 lowered the potential's resting cells by 20 to 75 meV/atom, so the potential's structures are approximate.", "check_against_measurements": "None of these values has been checked against measurements.", "atoms_in_the_cell": {"Ge": 28, "S": 52}, "shows_crystalline_order": false, "formation_energy_ev_per_atom": -0.273, "r2scan_gap_ev": 1.597, "r2scan_gap_without_tail_states_ev": 2.273, "hse06_gap_ev": 2.076, "hse06_gap_without_tail_states_ev": 2.913, "relaxation": {"converged": true, "steps": 17, "energy_change_ev": -1.651, "largest_force_left_ev_per_angstrom": 0.054}, "structure_from_the_learned_potential": {"cubic_cell_side_angstrom": 13.215, "positions_angstrom": {"Ge": [[9.69, 12.136, 4.417], [1.853, 5.728, 5.52], [5.584, 5.095, 1.62], [1.721, 9.536, 5.544], [13.047, 7.578, 3.673], [9.677, 12.264, 12.146], [4.09, 12.467, 0.844], [7.226, 8.503, 8.995], [5.656, 0.461, 8.493], [4.194, 2.553, 13.025], [6.27, 6.553, 11.751], [6.569, 8.051, 5.97], [5.394, 5.021, 4.593], [10.425, 9.232, 0.271], [11.698, 5.441, 5.996], [11.722, 6.405, 0.422], [12.751, 3.707, 13.012], [13.024, 12.297, 4.78], [11.394, 1.894, 3.546], [11.624, 1.5, 10.774], [3.447, 12.169, 4.271], [8.743, 1.974, 8.71], [8.932, 4.276, 6.165], [1.347, 0.709, 12.394], [5.368, 10.979, 10.735], [8.013, 11.698, 0.861], [7.753, 10.89, 6.462], [6.14, 3.46, 10.319]], "S": [[4.406, 0.808, 5.157], [9.28, 0.891, 3.473], [2.194, 11.94, 13.028], [10.406, 4.388, 4.417], [3.603, 4.34, 5.729], [0.18, 10.884, 6.481], [11.518, 11.262, 3.485], [4.161, 12.245, 9.368], [11.867, 7.635, 5.565], [5.329, 8.141, 7.967], [6.264, 2.311, 12.235], [0.369, 4.444, 6.6], [10.874, 1.35, 8.686], [7.296, 5.601, 0.279], [13.194, 13.139, 10.819], [11.463, 11.16, 13.177], [10.268, 5.184, 7.685], [10.748, 4.4, 0.558], [10.146, 1.294, 12.412], [6.983, 5.542, 6.163], [7.613, 0.255, 9.565], [7.411, 10.473, 10.018], [4.991, 2.58, 8.604], [5.893, 12.084, 12.672], [7.978, 10.773, 4.112], [11.304, 7.849, 2.137], [4.995, 6.667, 3.125], [4.172, 9.101, 11.049], [12.636, 3.481, 10.809], [3.614, 10.639, 5.873], [1.066, 5.743, 3.429], [3.968, 1.316, 1.656], [4.932, 5.337, 10.457], [2.828, 2.019, 11.353], [6.224, 3.552, 3.117], [3.704, 4.621, 0.508], [9.731, 12.088, 6.645], [8.23, 9.414, 0.524], [11.027, 7.703, 11.978], [8.608, 8.54, 7.193], [8.026, 7.057, 10.464], [0.586, 5.665, 0.115], [8.308, 3.83, 9.864], [5.149, 8.293, 12.662], [0.37, 1.901, 0.835], [1.506, 12.858, 3.424], [8.242, 2.215, 6.542], [12.202, 1.018, 5.551], [4.573, 11.186, 2.603], [1.294, 9.235, 3.383], [5.919, 13.176, 6.277], [2.165, 7.628, 6.65]]}}, "structure_relaxed_by_dft": {"cubic_cell_side_angstrom": 13.215, "positions_angstrom": {"Ge": [[9.811, 11.828, 4.552], [1.802, 5.379, 5.521], [5.6, 5.253, 1.821], [2.018, 9.11, 5.367], [12.997, 7.258, 3.692], [9.387, 12.531, 12.267], [4.044, 12.607, 0.618], [7.202, 8.548, 9.153], [5.538, 0.524, 8.325], [4.204, 2.756, 13.07], [6.22, 6.685, 11.808], [6.581, 8.111, 6.179], [5.37, 4.973, 4.72], [11.121, 9.79, 0.112], [11.666, 5.45, 6.156], [11.647, 6.435, 0.472], [12.644, 3.803, 13.0], [13.169, 11.791, 4.872], [11.68, 1.682, 3.867], [11.588, 1.735, 10.6], [3.48, 11.81, 4.049], [8.69, 2.055, 8.563], [8.861, 4.469, 6.239], [1.292, 0.966, 12.272], [5.22, 11.048, 10.689], [8.009, 11.895, 1.178], [7.674, 11.077, 6.635], [6.075, 3.523, 10.302]], "S": [[3.864, 0.501, 5.184], [9.825, 0.492, 3.308], [2.09, 12.178, 12.856], [10.284, 4.648, 4.533], [3.553, 3.97, 5.567], [0.749, 10.527, 6.545], [11.584, 10.688, 3.786], [4.112, 12.195, 9.114], [12.135, 7.57, 5.73], [5.299, 8.184, 8.163], [6.272, 2.536, 12.282], [0.274, 4.335, 6.814], [10.848, 1.558, 8.526], [7.212, 5.953, 0.474], [0.075, 0.29, 10.551], [10.905, 11.228, 11.487], [10.179, 5.33, 7.813], [10.702, 4.398, 0.672], [9.961, 1.492, 12.081], [6.801, 5.514, 6.435], [7.571, 0.239, 9.192], [7.313, 10.45, 10.322], [4.861, 2.633, 8.65], [5.771, 12.354, 12.434], [7.945, 10.688, 4.31], [11.247, 7.506, 2.391], [4.959, 6.722, 3.412], [3.897, 9.3, 11.245], [12.473, 3.755, 10.793], [4.031, 10.05, 5.285], [0.906, 5.343, 3.488], [4.086, 1.38, 1.582], [4.87, 5.379, 10.58], [2.748, 2.423, 11.436], [6.414, 3.687, 3.232], [3.718, 4.718, 0.797], [9.733, 12.132, 6.722], [8.926, 9.927, 1.069], [10.939, 7.742, 12.12], [8.592, 8.614, 7.418], [8.031, 7.082, 10.61], [0.534, 5.707, 0.147], [8.209, 3.875, 9.738], [5.057, 8.417, 12.682], [0.166, 1.917, 0.745], [1.459, 12.185, 3.246], [8.342, 2.331, 6.38], [12.628, 0.541, 5.677], [4.633, 11.204, 2.226], [1.303, 8.817, 3.29], [5.726, 0.358, 6.045], [2.546, 7.255, 6.503]]}}, "run_times": ["a learned potential's quench at 0.5 K/ps in LAMMPS, 4 melts to a run, 4 runs (400 atoms): 4,662 to 6,263 s each on 4 vCPUs (AMD EPYC, Intel Xeon).", "a learned potential's quench of 6 small cells in LAMMPS (80 atoms): 320 s on 4 vCPUs (AMD EPYC).", "r²SCAN-D3 relaxation, 6 runs (80 atoms): 56 to 293 s each on 16 vCPUs (AMD EPYC, Intel Xeon).", "r²SCAN-D3 single point, 6 runs (80 atoms): 6 to 23 s each on 16 vCPUs (AMD EPYC, Intel Xeon).", "HSE06 single point, 6 runs (80 atoms): 16 to 24 s each on 16 vCPUs (AMD EPYC, Intel Xeon)."]}